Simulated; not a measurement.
{"material": "Fm-3m CaTe(100) on P3₁21 B₂O₃(01-11)", "family": "junctions of semiconductors and insulators", "design": {"substrate": "B2O3", "film": "CaTe", "fit": 1}, "method": "One abrupt interface between two stoichiometric slabs in vacuum, at 0 K, with the film strained to the substrate. Each crystal was relaxed beforehand in r²SCAN+rVV10 in VASP. The learned potential PET-MAD ranked its faces and endings, and with D3 chose the arrangement, and but for a ferromagnet set the film's thinning and inner displacements and each slab's far face, which DFT holds as they are. r²SCAN+rVV10 in our DFT code (PAW, 480 eV, dipole correction) relaxed up to 6 Å on each side of the interface, and the same atoms of each slab alone, for up to three pairs of endings. The values are those of the pair with the highest work of separation less what its two cuts cost in the potential. Band edges are those of the unstrained bulk crystals in HSE06, plus any spin–orbit shift from r²SCAN in VASP, lined up by the atoms' potentials in each slab's middle, and followed to the interface along any field there.", "check_against_measurements": {"summary": "The valence offsets were compared with published measurements on 103 pairs, whatever face was measured, and the conduction offsets on 40, many of them derived from measured gaps. They were 0.91 and 0.93 eV off (root mean square). Half of the valence offsets were within 0.38 eV, but 19 missed by over 1 eV, and the worst by 3.9 eV. Sorted afterwards, those with a face that is said to be made neutral by a partly filled plane, or with a warning of a field, did no better than predicting no change, and those with a gap of over 6 eV were about 1.2 eV off. The work and the dipole are unchecked. About a fifth of the library was added after this comparison: most of its magnets, ordered alloys and semimetals, every crystal of over 24 atoms, and those with Pr, Nd or a noble gas.", "properties": {"valence offset": {"bar": "missed, with a mean error in a change of 0.92 eV, against a bar of 0.35 and 1.76 for predicting no change", "least_change_taken_as_resolved": "0.95 eV"}, "conduction offset": {"bar": "missed, with a mean error in a change of 0.70 eV, against a bar of 0.35 and 1.42 for predicting no change", "least_change_taken_as_resolved": "0.95 eV"}}}, "known_limit": "Our DFT code often warns that a k-mesh, which is shifted off Γ, lacks the crystal's symmetry. For 107 bulk crystals with that warning, the HSE06 gaps were within 0.1 eV of VASP's. Its effect on the slabs is untested.", "warnings": ["Nothing tests whether the two crystals would react, or whether this interface could be grown. Other faces, endings or oxygen contents can give very different values."], "substrate": {"formula": "B2O3", "space_group": "P3_121", "lattice_lengths_A": [4.324, 4.324, 8.191], "face": "(01-11)", "cells_in_the_ending": 1, "outer_planes_before_relaxing": "BO₂, O at 0.6 Å, B₂O₂ at 1.1 Å, B₂O at 1.4 Å", "hse06_gap_eV": 8.51, "spin_orbit_coupling_included": false, "bare_ionisation_energy_eV": 9.68, "bare_electron_affinity_eV": 1.17}, "film": {"formula": "CaTe", "space_group": "Fm-3m", "lattice_lengths_A": [6.36, 6.36, 6.36], "face": "(100)", "cells_in_the_ending": 1, "outer_planes_before_relaxing": "CaTe, CaTe at 3.2 Å", "hse06_gap_eV": 2.02, "spin_orbit_coupling_included": true, "bare_ionisation_energy_eV": 4.63, "bare_electron_affinity_eV": 2.6}, "fit": "4 cells of CaTe(100) on 2 of B₂O₃(01-11), with [011] along [2-1-10], in 77.9 Å² and 198 atoms; the film is strained by +0.1% and −3.9% in the plane and +0.8% along its normal", "values": {"valence_offset_eV": 4.79, "conduction_offset_eV": -1.7, "work_of_separation_J_per_m2": 0.44, "shortest_distance_across_A": 2.4, "interface_dipole_eV": -0.26, "alignment": "straddling (type I), with the lower conduction edge in CaTe and the higher valence edge in CaTe"}, "standard_errors": {}, "definitions": {"valence_offset_eV": "The film's valence edge less the substrate's.", "conduction_offset_eV": "The film's conduction edge less the substrate's.", "work_of_separation_J_per_m2": "The energy to part the interface into two relaxed slabs, with the film still strained.", "shortest_distance_across_A": "The shortest distance between an atom of the substrate and one of the film.", "interface_dipole_eV": "How far joining raises the film's levels against the substrate's, from where a common vacuum level puts them."}, "search": ["the learned potential PET-MAD, with D3's dispersion, relaxed 32 placings, and has a work of separation of 0.50 J/m² for this one", "B₂O₃ ends, before relaxing and in one cell of its face, in BO₂, O at 0.6 Å, B₂O₂ at 1.1 Å, B₂O at 1.4 Å", "CaTe ends, before relaxing and in one cell of its face, in CaTe, CaTe at 3.2 Å"], "other_endings": [], "bonding": "shortest distance across 2.40 Å (Ca–O, the film's atom first); contacts within 1.17 times their covalent radii and 0.7 Å of both atoms' shortest: Ca–O 6.4 per nm² at 2.40–2.57 Å, Te–B 1.3 per nm² at 2.40 Å, Ca–B 1.3 per nm² at 3.02 Å", "structure": {"cell_A": [[4.324, 0.0, 0.0], [0.0, 18.013, 0.0], [0.0, 0.0, 48.0]], "symbols": "O B O O B O B O B O B O O B O O B O O B O B O B O B O O B O O B O O B O B O B O B O O B O O B O O B O B O B O B O O B O O B O O B O B O B O B O O B O O B O O B O B O B O B O O B O O B O O B O B O B O B O O B O O B O O B O B O B O B O O B O O B O O B O B O B O B O O B O O B O O B O B O B O B O O B O Ca Te Ca Te Ca Te Ca Te Ca Te Ca Te Ca Te Ca Te Ca Te Ca Te Ca Te Ca Te Ca Te Ca Te Ca Te Ca Te Ca Te Ca Te Ca Te Ca Te Ca Te Ca Te Ca Te Ca Te", "substrate_atoms": 150, "positions_from_the_learned_potential_A": [[2.57, 7.68, 6.79], [1.99, 8.81, 7.23], [0.46, 1.02, 7.08], [4.03, 5.94, 7.31], [3.13, 6.85, 7.73], [1.55, 4.59, 7.62], [0.19, 4.74, 7.7], [0.89, 8.74, 8.07], [2.34, 3.56, 8.03], [3.71, 3.67, 8.02], [0.72, 1.62, 8.29], [1.83, 2.39, 8.49], [2.82, 7.08, 9.07], [3.35, 0.27, 9.29], [0.05, 1.18, 9.41], [0.15, 5.86, 10.21], [3.41, 6.72, 10.25], [0.48, 8.85, 10.37], [1.85, 4.43, 10.83], [0.81, 5.23, 11.22], [3.7, 3.11, 11.28], [2.34, 3.25, 11.32], [2.84, 7.16, 11.43], [0.17, 2.05, 11.61], [1.54, 2.2, 11.66], [2.96, 0.07, 11.68], [4.0, 0.86, 12.08], [0.52, 5.51, 12.53], [3.35, 7.59, 12.62], [0.1, 8.44, 12.68], [2.26, 4.31, 13.63], [1.19, 5.16, 13.68], [2.69, 7.24, 13.77], [4.0, 2.88, 14.23], [2.96, 3.67, 14.62], [1.54, 1.54, 14.64], [0.17, 1.7, 14.7], [0.65, 5.6, 14.86], [2.33, 0.49, 15.02], [3.7, 0.65, 15.07], [2.96, 7.52, 15.09], [4.0, 8.31, 15.48], [2.69, 3.95, 15.94], [1.19, 6.03, 16.03], [2.26, 6.89, 16.09], [0.1, 2.75, 17.03], [3.35, 3.6, 17.09], [0.52, 5.69, 17.18], [1.84, 1.32, 17.64], [0.74, 2.04, 17.99], [1.52, 8.98, 18.04], [2.33, 0.11, 18.03], [2.8, 4.03, 18.27], [2.32, 7.93, 18.4], [3.68, 8.09, 18.47], [0.8, 5.96, 18.49], [1.82, 6.76, 18.91], [0.35, 2.22, 19.3], [3.35, 4.49, 19.43], [0.11, 5.31, 19.5], [2.09, 1.06, 20.47], [1.01, 1.92, 20.42], [2.67, 4.15, 20.59], [1.83, 8.8, 21.33], [2.64, 0.68, 21.67], [3.65, 7.41, 21.52], [2.29, 7.56, 21.61], [0.59, 2.56, 21.57], [0.12, 6.36, 21.91], [1.49, 6.51, 21.98], [2.93, 4.42, 21.9], [3.95, 5.18, 22.37], [2.17, 1.32, 22.83], [1.58, 2.55, 22.51], [2.17, 3.74, 22.88], [0.41, 16.68, 6.79], [4.15, 17.82, 7.23], [2.63, 10.03, 7.08], [1.87, 14.94, 7.31], [0.97, 15.86, 7.73], [3.71, 13.59, 7.62], [2.35, 13.75, 7.7], [3.05, 17.75, 8.07], [0.18, 12.57, 8.03], [1.55, 12.68, 8.02], [2.88, 10.63, 8.29], [3.99, 11.4, 8.49], [0.66, 16.09, 9.07], [1.19, 9.28, 9.29], [2.21, 10.19, 9.41], [2.31, 14.87, 10.21], [1.25, 15.73, 10.25], [2.65, 17.85, 10.37], [4.01, 13.43, 10.83], [2.98, 14.23, 11.22], [1.54, 12.12, 11.28], [0.18, 12.26, 11.32], [0.68, 16.16, 11.43], [2.33, 11.05, 11.61], [3.7, 11.21, 11.66], [0.8, 9.08, 11.68], [1.84, 9.87, 12.08], [2.69, 14.51, 12.53], [1.19, 16.6, 12.62], [2.26, 17.45, 12.68], [0.1, 13.31, 13.63], [3.35, 14.17, 13.68], [0.52, 16.25, 13.77], [1.84, 11.89, 14.23], [0.8, 12.68, 14.62], [3.7, 10.55, 14.64], [2.33, 10.7, 14.7], [2.81, 14.6, 14.86], [0.17, 9.5, 15.02], [1.54, 9.65, 15.07], [0.8, 16.53, 15.09], [1.84, 17.32, 15.48], [0.52, 12.96, 15.94], [3.35, 15.04, 16.03], [0.1, 15.89, 16.09], [2.26, 11.76, 17.03], [1.19, 12.61, 17.09], [2.69, 14.69, 17.18], [4.0, 10.33, 17.64], [2.96, 11.12, 18.04], [3.69, 17.98, 17.98], [0.16, 9.13, 18.09], [0.66, 13.05, 18.27], [0.17, 16.93, 18.33], [1.53, 17.09, 18.43], [2.97, 14.98, 18.48], [4.0, 15.78, 18.88], [2.71, 11.38, 19.38], [1.25, 13.48, 19.42], [2.29, 14.36, 19.49], [0.13, 10.11, 20.4], [3.41, 11.01, 20.5], [0.65, 13.1, 20.6], [3.81, 18.01, 21.7], [0.77, 9.64, 21.51], [1.39, 16.65, 21.71], [0.0, 16.75, 21.72], [3.07, 11.47, 21.75], [2.2, 15.56, 21.88], [3.55, 15.64, 21.74], [0.97, 13.34, 21.89], [1.72, 14.38, 22.38], [0.49, 10.13, 22.76], [4.05, 11.37, 22.79], [0.54, 12.55, 22.9], [3.65, 11.56, 41.04], [1.49, 13.81, 41.21], [1.48, 13.81, 37.98], [3.64, 11.56, 37.93], [3.64, 11.56, 34.76], [1.48, 13.81, 34.76], [1.48, 13.81, 31.55], [3.64, 11.56, 31.55], [3.61, 11.56, 28.35], [1.46, 13.79, 28.29], [1.33, 13.84, 24.88], [3.29, 11.48, 25.12], [3.65, 7.06, 41.04], [1.49, 9.31, 41.21], [1.48, 9.31, 37.98], [3.64, 7.06, 37.93], [3.64, 7.06, 34.76], [1.48, 9.31, 34.76], [1.48, 9.31, 31.55], [3.64, 7.06, 31.55], [3.63, 7.06, 28.34], [1.44, 9.33, 28.35], [1.23, 9.26, 25.05], [3.54, 7.07, 25.22], [3.65, 2.55, 41.04], [1.49, 4.81, 41.21], [1.48, 4.81, 37.98], [3.64, 2.56, 37.93], [3.64, 2.55, 34.76], [1.48, 4.81, 34.76], [1.48, 4.81, 31.55], [3.64, 2.55, 31.55], [3.69, 2.56, 28.42], [1.51, 4.82, 28.39], [1.56, 4.78, 25.11], [3.86, 2.55, 25.38], [3.65, 16.06, 41.04], [1.49, 0.3, 41.21], [1.48, 0.3, 37.98], [3.64, 16.06, 37.93], [3.64, 16.06, 34.76], [1.48, 0.3, 34.76], [1.48, 0.3, 31.55], [3.64, 16.06, 31.55], [3.66, 16.04, 28.32], [1.53, 0.28, 28.42], [1.64, 0.37, 25.23], [3.65, 16.11, 25.17]], "relaxed_positions_A": [[2.57, 7.68, 6.79], [1.99, 8.81, 7.23], [0.46, 1.02, 7.08], [4.03, 5.94, 7.31], [3.13, 6.85, 7.73], [1.55, 4.59, 7.62], [0.19, 4.74, 7.7], [0.89, 8.74, 8.07], [2.34, 3.56, 8.03], [3.71, 3.67, 8.02], [0.72, 1.62, 8.29], [1.83, 2.39, 8.49], [2.82, 7.08, 9.07], [3.35, 0.27, 9.29], [0.05, 1.18, 9.41], [0.15, 5.86, 10.21], [3.41, 6.72, 10.25], [0.48, 8.85, 10.37], [1.85, 4.43, 10.83], [0.81, 5.23, 11.22], [3.7, 3.11, 11.28], [2.34, 3.25, 11.32], [2.84, 7.16, 11.43], [0.17, 2.05, 11.61], [1.54, 2.2, 11.66], [2.96, 0.07, 11.68], [4.0, 0.86, 12.08], [0.52, 5.51, 12.53], [3.35, 7.59, 12.62], [0.1, 8.44, 12.68], [2.26, 4.31, 13.63], [1.19, 5.16, 13.68], [2.69, 7.24, 13.77], [4.0, 2.88, 14.23], [2.96, 3.67, 14.62], [1.54, 1.54, 14.64], [0.17, 1.7, 14.7], [0.65, 5.6, 14.86], [2.33, 0.49, 15.02], [3.7, 0.65, 15.07], [2.96, 7.52, 15.09], [4.0, 8.31, 15.48], [2.69, 3.95, 15.94], [1.19, 6.03, 16.03], [2.26, 6.89, 16.09], [0.1, 2.75, 17.03], [3.35, 3.6, 17.09], [0.52, 5.69, 17.18], [1.84, 1.32, 17.64], [0.77, 2.09, 18.02], [1.53, 8.98, 18.07], [2.34, 0.15, 18.11], [2.79, 4.04, 18.25], [2.32, 7.93, 18.43], [3.69, 8.09, 18.48], [0.79, 5.95, 18.5], [1.82, 6.75, 18.91], [0.42, 2.34, 19.31], [3.35, 4.44, 19.43], [0.1, 5.29, 19.49], [2.12, 1.17, 20.48], [1.03, 2.02, 20.48], [2.66, 4.08, 20.56], [1.82, 8.71, 21.22], [2.65, 0.74, 21.68], [3.64, 7.33, 21.48], [2.28, 7.48, 21.57], [0.51, 2.52, 21.63], [0.1, 6.29, 21.9], [1.47, 6.46, 21.98], [2.92, 4.29, 21.89], [3.93, 5.11, 22.33], [2.12, 1.24, 22.85], [1.37, 2.49, 22.75], [2.17, 3.68, 22.86], [0.41, 16.68, 6.79], [4.15, 17.82, 7.23], [2.63, 10.03, 7.08], [1.87, 14.94, 7.31], [0.97, 15.86, 7.73], [3.71, 13.59, 7.62], [2.35, 13.75, 7.7], [3.05, 17.75, 8.07], [0.18, 12.57, 8.03], [1.55, 12.68, 8.02], [2.88, 10.63, 8.29], [3.99, 11.4, 8.49], [0.66, 16.09, 9.07], [1.19, 9.28, 9.29], [2.21, 10.19, 9.41], [2.31, 14.87, 10.21], [1.25, 15.73, 10.25], [2.65, 17.85, 10.37], [4.01, 13.43, 10.83], [2.98, 14.23, 11.22], [1.54, 12.12, 11.28], [0.18, 12.26, 11.32], [0.68, 16.16, 11.43], [2.33, 11.05, 11.61], [3.7, 11.21, 11.66], [0.8, 9.08, 11.68], [1.84, 9.87, 12.08], [2.69, 14.51, 12.53], [1.19, 16.6, 12.62], [2.26, 17.45, 12.68], [0.1, 13.31, 13.63], [3.35, 14.17, 13.68], [0.52, 16.25, 13.77], [1.84, 11.89, 14.23], [0.8, 12.68, 14.62], [3.7, 10.55, 14.64], [2.33, 10.7, 14.7], [2.81, 14.6, 14.86], [0.17, 9.5, 15.02], [1.54, 9.65, 15.07], [0.8, 16.53, 15.09], [1.84, 17.32, 15.48], [0.52, 12.96, 15.94], [3.35, 15.04, 16.03], [0.1, 15.89, 16.09], [2.26, 11.76, 17.03], [1.19, 12.61, 17.09], [2.69, 14.69, 17.18], [4.0, 10.33, 17.64], [2.96, 11.12, 18.05], [3.71, 18.01, 18.07], [0.16, 9.14, 18.12], [0.66, 13.06, 18.26], [0.19, 16.95, 18.4], [1.55, 17.11, 18.48], [2.98, 14.98, 18.48], [4.02, 15.77, 18.86], [2.72, 11.4, 19.38], [1.24, 13.48, 19.42], [2.29, 14.36, 19.49], [0.14, 10.09, 20.34], [3.44, 11.01, 20.5], [0.66, 13.08, 20.58], [3.8, 18.0, 21.67], [0.8, 9.59, 21.44], [1.37, 16.64, 21.63], [-0.01, 16.76, 21.68], [3.12, 11.45, 21.75], [2.2, 15.56, 21.81], [3.55, 15.64, 21.66], [1.01, 13.31, 21.87], [1.75, 14.37, 22.33], [0.56, 10.08, 22.7], [4.12, 11.33, 22.78], [0.64, 12.49, 22.87], [3.89, 11.54, 40.86], [1.73, 13.79, 41.04], [1.73, 13.79, 37.81], [3.89, 11.54, 37.76], [3.88, 11.54, 34.59], [1.72, 13.79, 34.59], [1.72, 13.79, 31.38], [3.88, 11.54, 31.38], [3.86, 11.53, 28.26], [1.71, 13.77, 28.13], [1.51, 13.78, 24.81], [3.44, 11.45, 25.08], [3.89, 7.04, 40.86], [1.73, 9.29, 41.04], [1.73, 9.29, 37.81], [3.89, 7.04, 37.76], [3.88, 7.04, 34.59], [1.72, 9.29, 34.59], [1.72, 9.29, 31.38], [3.88, 7.04, 31.38], [3.88, 7.04, 28.21], [1.69, 9.3, 28.2], [1.41, 9.27, 24.97], [3.74, 7.11, 25.08], [3.89, 2.53, 40.86], [1.73, 4.78, 41.04], [1.73, 4.79, 37.81], [3.89, 2.53, 37.76], [3.88, 2.53, 34.59], [1.72, 4.78, 34.59], [1.72, 4.78, 31.38], [3.88, 2.53, 31.38], [3.97, 2.54, 28.2], [1.77, 4.78, 28.16], [1.79, 4.87, 24.91], [4.27, 2.52, 24.96], [3.89, 16.04, 40.86], [1.73, 0.28, 41.04], [1.73, 0.28, 37.81], [3.89, 16.04, 37.76], [3.88, 16.04, 34.59], [1.72, 0.28, 34.59], [1.72, 0.28, 31.38], [3.88, 16.04, 31.38], [3.91, 16.02, 28.17], [1.79, 0.29, 28.21], [1.91, 0.26, 25.05], [3.89, 16.04, 25.01]], "largest_force_eV_per_A": 0.108}, "run_times": ["structure search with the learned potential PET-MAD and D3 (198 atoms): 690 s on 16 vCPUs (AMD EPYC).", "r²SCAN+rVV10 potentials and edges of a bulk crystal in our DFT code, 2 runs (2 to 15 atoms): 4 to 5 s each on 16 vCPUs (AMD EPYC).", "HSE06 band edges of a bulk crystal in our DFT code, 2 runs (2 to 15 atoms): 4 to 14 s each on 16 vCPUs (AMD EPYC).", "r²SCAN+rVV10 relaxation of a slab in our DFT code, 3 runs (48 to 198 atoms): 43 to 1,183 s each on 16 vCPUs (AMD EPYC, Intel Xeon).", "r²SCAN+rVV10 single point of a slab in our DFT code, 3 runs (48 to 198 atoms): 62 to 303 s each on 16 vCPUs (AMD EPYC, Intel Xeon)."]}